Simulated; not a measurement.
{"formula": "KCmW2O8", "space_group": "C2/c", "property": "effective masses", "method": {"name": "r²SCAN without spin–orbit coupling or phonons, as the bare bands' conductivity masses, averaged over each edge's carriers at 300 K", "program": "The DFT code and BoltzTraP2 26.3.1"}, "notes": ["A carrier's mass is the harmonic mean over directions.", "The distance to the next band is the least at one k-point, among the states within 0.1 eV of the edge.", "The moments are held in their order, which a real crystal may have lost at 300 K. Another order, even of nearly the same energy, can halve or double a heavy mass.", "In reality an actinide's 5f bands are much changed by spin–orbit coupling and by correlation, which are left out, so the figures for any edge that is made of them are only a rough guide.", "Coordinates of k are in the reciprocal axes of the conventional cell.", "The remaining notes are on the crystal's structure and ground state.", "Nearly all the compounds of Cm from which the hull is built are copies of like elements' compounds, so a missing competing phase is likelier than usual.", "In a wide-gap oxide of Ti, V, Nb, Ta, Mo or W, the gap in r²SCAN is typically 0 to 15% below the measured edge of absorption, by our tests.", "With spin–orbit coupling a gap in r²SCAN is usually too narrow, so it needn't be nearer the real one than the gap without.", "r²SCAN can choose the wrong magnetic order, or give one to a crystal that really has none."], "caution": "Some of these results are doubtful; see the notes after them.", "structure": {"cell": {"a": 10.81, "b": 10.561, "c": 7.638, "beta": 130.9}, "sites": [["K", "4e", 0, 0.2017, 0.25], ["Cm", "4e", 0, 0.7733, 0.25], ["W", "8f", 0.1941, 0.501, 0.736], ["O", "8f", 0.0243, 0.3937, 0.9751], ["O", "8f", 0.1296, 0.0787, 0.6867], ["O", "8f", 0.1894, 0.4272, 0.4423], ["O", "8f", 0.2301, 0.156, 0.1327]], "relaxed_in": "r²SCAN", "starting_structure": "a guess, made by putting other elements into another crystal's structure, with its cell estimated from like compounds, by learned potentials and a fit to DFT's volumes"}, "values": {"electron_mass_mₑ": 4.2, "electron_masses_by_direction_mₑ": {"at 4° from [10−1]": 2.6, "at 21° from [101]": 3.7, "along b": 19}, "electron_density_of_states_mass_mₑ": 6.2, "effective_density_of_conduction_states_at_300_K_per_cm3": 3.9e+20, "conduction_bottom_at": "near k = (0, 0.63, 0)", "distance_to_the_next_conduction_band_of_its_spin_eV": 0.09, "hole_mass_mₑ": 20, "hole_masses_by_direction_mₑ": {"at 12° from a": 15, "along b": 18, "at 12° from the normal to the ab plane": 36}, "hole_density_of_states_mass_mₑ": 21, "effective_density_of_valence_states_at_300_K_per_cm3": 2.4e+21, "valence_top_at": "near k = (0.62, 0, −0.59)", "distance_to_the_next_valence_band_of_its_spin_eV": 0.0}, "ground_state": {"method": "r²SCAN", "program": "dft", "energy_above_hull_meV_per_atom": 0, "magnetic_order": "antiferromagnetic"}, "notes_on_the_results": {"notes": ["HSE06 puts the valence top at zone-boundary point k = (0, 0, 0.5), so the holes' masses may differ from these."], "on_the_method": {"known_error": "We have no test on magnets or on bands as narrow as its electrons' and holes', whose masses depend strongly on the functional, and whose real carriers often hop as small polarons."}}, "run_times": {"this_property": ["r²SCAN single point with band energies, 6 runs (24 atoms, 5×5×5 k-mesh, spin-polarised): from 2.4 min (bands at 53 k-points) to 6.5 min (bands at 320 k-points) on 16 vCPUs (Intel Xeon), summing to 26 min.", "BoltzTraP2, band interpolation and Boltzmann transport (24 atoms, 22 bands, 487 irreducible k-points): 10 s on 4 vCPUs (AMD EPYC).", "Together these used 7.0 vCPU-hours."]}}